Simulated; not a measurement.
{"property": "segregation of a dopant, solute or vacancy to a planar fault", "host": "SiC", "host_structure": "zinc-blende", "fault": "extrinsic stacking fault on (1 1 1)", "guest": "S on a site of Si, neutral", "series": ["Guests on sites of Si at the extrinsic stacking fault on (1 1 1) in zinc-blende SiC"], "definition": "A segregation energy is that of the cell with the guest at a site, less that with it at the reference, 11.6 Å from the fault's middle. A negative one means that the fault binds the guest. The record is for this charge alone, which needn't be the stable one.", "method": "r²SCAN, with plane waves and PAW, in a fixed periodic cell of 240 sites, in which the faults lie 25 Å apart and the guest 10.7 Å from its images. The learned potential PET-MAD, which knows no charge, relaxed 24 starts, with the guest or its neighbours pushed off each site. r²SCAN relaxed every atom, from each ideal site, and from six pushes of the guest or a neighbour, shaken and without symmetry. The plane waves faded out smoothly about a cutoff of 390 eV, with Gaussian smearing of 0.01 eV, and energies are taken to zero width. The k-mesh was 2×2×1, shifted off Γ. The DFT code's search for lower electronic states ran on each final structure, and included magnetic ones. HSE06 and PBEsol repeated the main sites as single points on r²SCAN's structures, at 390 and 390 eV. The structures were scaled by 1.000 for PBEsol, which brings the pure host to that functional's own volume. There is no spin–orbit coupling, and no vibration or temperature. Neighbours are listed out to 2.30 Å, or to 1.22 times the nearest one's distance if that is more.", "known_errors": "No segregation energy has been checked against a measurement. Wider or longer cells moved ten guests' energies by 0.003 eV (3%) on average, and at most by 0.019. A search with about three times the starts, and harder shakes, changed one of 32 cases drawn at random by over 0.01 eV: an interstitial H, by 0.08. None of those guests had a lone pair.", "doubts": ["Some of these results are doubtful; see the notes after them."], "segregation_energy_on_the_site_nearest_the_fault's_middle_eV": {"r2SCAN": 0.096, "HSE06": 0.036, "PBEsol": 0.133}, "agreement": "The methods agree on the sign. They span 0.097, or 110% of their mean size.", "lowest_site_near_the_fault": {"height_ang": 4.09, "segregation_energy_eV": {"r2SCAN": 0.079, "HSE06": 0.023, "PBEsol": 0.106}}, "sites": [{"height_ang": -0.95, "segregation_energy_eV": {"r2SCAN": 0.096, "HSE06": 0.036, "PBEsol": 0.133}, "r2SCAN": {"without_the_guest": {"stacking": "cubic", "neighbours_ang": "4 C at 1.885", "bader_charge_e": 2.9}, "neighbours_ang": "3 C at 1.810", "move_off_the_site_ang": 0.23, "bader_charge_e": 0.27, "gap_on_a_mesh_that_misses_the_band_edges_eV": 0.48}}, {"height_ang": 1.57, "segregation_energy_eV": {"r2SCAN": 0.147, "HSE06": 0.097, "PBEsol": 0.219}, "r2SCAN": {"without_the_guest": {"stacking": "hexagonal", "neighbours_ang": "3 C at 1.888, 1 C at 1.893", "bader_charge_e": 2.88}, "neighbours_ang": "1 C at 1.789, 2 C at 1.805", "move_off_the_site_ang": 0.61, "bader_charge_e": 0.11, "gap_on_a_mesh_that_misses_the_band_edges_eV": 0.9}}, {"height_ang": -3.47, "segregation_energy_eV": {"r2SCAN": 0.112}, "r2SCAN": {"without_the_guest": {"stacking": "hexagonal", "neighbours_ang": "3 C at 1.888, 1 C at 1.893", "bader_charge_e": 2.88}, "neighbours_ang": "1 C at 1.790, 2 C at 1.803", "move_off_the_site_ang": 0.59, "bader_charge_e": 0.12, "gap_on_a_mesh_that_misses_the_band_edges_eV": 1.02}}, {"height_ang": 4.09, "segregation_energy_eV": {"r2SCAN": 0.079, "HSE06": 0.023, "PBEsol": 0.106}, "r2SCAN": {"without_the_guest": {"stacking": "cubic", "neighbours_ang": "4 C at 1.885", "bader_charge_e": 2.9}, "neighbours_ang": "3 C at 1.806", "move_off_the_site_ang": 0.26, "bader_charge_e": 0.25, "gap_on_a_mesh_that_misses_the_band_edges_eV": 0.38}}, {"height_ang": -11.01, "segregation_energy_eV": {"r2SCAN": 0.0}, "r2SCAN": {"without_the_guest": {"stacking": "cubic", "neighbours_ang": "4 C at 1.886", "bader_charge_e": 2.89}, "neighbours_ang": "3 C at 1.801", "move_off_the_site_ang": 0.52, "bader_charge_e": 0.13, "gap_on_a_mesh_that_misses_the_band_edges_eV": 0.92}}, {"height_ang": 11.64, "role": "the reference", "stands_at_eV": 0.0, "r2SCAN": {"without_the_guest": {"stacking": "cubic", "neighbours_ang": "4 C at 1.886", "bader_charge_e": 2.89}, "neighbours_ang": "3 C at 1.801", "move_off_the_site_ang": 0.52, "bader_charge_e": 0.13, "gap_on_a_mesh_that_misses_the_band_edges_eV": 0.88}}], "change_in_the_fault's_energy_for_each_percent_of_those_sites_mJ_per_m2": {"about": "It's an estimate for dilute guests spread at random, with no segregation. One part sums the energies on the 4 atomic planes of Si nearest the fault, and is uncertain by about 0.4, from the reference alone. The other is from the fault's own stress, as each per cent changes the lattice by +0.028%, taken as alike along all axes.", "r2SCAN": 8.8, "its_parts": {"from_the_sites": 8.5, "from_the_lattice": 0.3}}, "relaxation_volume_at_the_reference_from_the_cell's_pressure_r2SCAN_ang3": 1.7, "clean_fault_r2SCAN": {"energy_mJ_per_m2": -1.5, "expansion_along_the_normal_ang": 0.015, "volume_for_each_site_ang3": 10.34}, "perfect_crystal_r2SCAN": {"space_group": "F-43m (216)", "unstrained_cell_to_which_the_indices_refer": {"a_ang": 4.356, "b_ang": 4.356, "c_ang": 4.356, "alpha": 90.0, "beta": 90.0, "gamma": 90.0}, "bulk_modulus_at_fixed_shape_and_sites_GPa": 227, "unstrained_gap_eV": 1.72}, "structures_r2SCAN": {"about": "The atoms are those nearest the guest, in Å from it, with z along the fault's normal.", "cell_ang": [[9.241, -5.336, 0.0], [0.0, 10.671, 0.0], [0.0, 0.0, 25.167]], "at_a_height_of_-0.95_ang": ["S 0.000 0.000 0.000", "C 0.000 0.121 1.806", "C 1.514 -0.731 -0.671", "C -1.515 -0.731 -0.671", "C 0.000 2.395 -0.867", "Si -1.547 -2.511 -0.068", "Si 1.547 -2.511 -0.068", "Si 0.000 -1.640 2.462", "Si 1.553 1.109 2.410", "Si -1.553 1.109 2.410", "Si 3.071 0.250 -0.082", "Si -3.071 0.250 -0.082", "Si -1.519 -0.652 -2.616", "Si 1.518 -0.652 -2.616", "C 0.000 0.257 -3.218", "Si 1.526 2.946 -0.128", "Si -1.526 2.946 -0.128", "Si 0.000 2.095 -2.610", "C 0.000 -3.349 -0.709", "C -1.547 -2.483 1.811", "C 1.546 -2.483 1.811"], "at_the_reference": ["S 0.000 0.000 0.000", "C 1.160 1.126 -0.795", "C -0.395 -1.567 -0.795", "C -0.388 0.224 1.746", "C -2.059 1.189 -0.841", "Si 2.699 0.217 -0.156", "Si 1.169 -0.675 2.352", "Si 1.162 -2.446 -0.156", "Si -1.988 -0.650 2.329", "Si -0.431 2.047 2.329", "Si 1.085 1.139 -2.712", "Si 1.092 2.934 -0.169", "Si -1.995 -2.413 -0.169", "Si -0.444 -1.509 -2.712", "C 2.673 -1.543 -0.808", "C 2.683 0.242 1.726", "C 1.132 -2.445 1.726"]}, "notes_on_the_results": {"doubts": ["The lowest form found isn't the same at every site, so a lower one may have been missed at some."]}, "run_times": ["r²SCAN relaxation of the perfect crystal, in the DFT code (2 atoms): 8 s on 8 vCPUs (AMD EPYC).", "r²SCAN relaxation of a fault, with single points of it and of the perfect crystal, in the DFT code (20 atoms): 52 s on 16 vCPUs (Intel Xeon 6975P-C).", "a search of a guest's sites and forms on the learned potential PET-MAD (240 atoms): 154 s on 16 vCPUs (AMD EPYC).", "r²SCAN runs of the wide cell without a guest, in the DFT code, 2 runs (240 atoms): 15 to 117 s each on 16 vCPUs (AMD EPYC 9755).", "r²SCAN relaxation and single point of a guest at one site, in the DFT code, 42 runs (240 atoms): 144 to 900 s each on 16 vCPUs (AMD EPYC, Intel Xeon).", "HSE06 single points on r²SCAN's structures, in the DFT code (240 atoms): 43 s on one H100.", "PBEsol search for the perfect crystal's volume, in the DFT code (2 atoms): 3 s on 8 vCPUs (AMD EPYC).", "PBEsol single points on r²SCAN's structures, in the DFT code, 4 runs (240 atoms): 125 to 188 s each on 16 vCPUs (AMD EPYC 9755, Intel Xeon 6975P-C)."]}